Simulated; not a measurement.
{"series": "Adsorption of CO on bare Al₂O₃", "what_changes": "its form and face", "about": "These values are gathered from the members' own records, and the series may have further members that aren't given here. A pair of members is compared in the methods that have both. The methods disagree on it if two put it in opposite orders, each by more than any stated margin, and it's otherwise too close to tell if one is within that margin. Signs are counted likewise. A percentage is null where the mean size is within the margin. Agreement between methods doesn't show that they're right.", "quantities": [{"quantity": "adsorption energy, in eV", "methods_and_checks": ["Plane-wave PAW DFT, with one adsorbate in a periodic slab's cell. A learned potential proposed the poses, r²SCAN+rVV10 relaxed the best, and the other functionals took its lowest structure, which they relaxed again on metals and left as it was elsewhere, so another form may be lower in them. Each value is for the lowest structure found in which the adsorbate stays whole, counted from the clean slab and the free adsorbate, and is negative for binding. A member that reacted in every start, or in effect in its lowest structure, is missing. Reactions weren't searched for and no barrier was calculated, so a member with no remark on a lower product may be only metastable too. Members can also differ in their cell, as each one's coverage shows, and unlike surfaces in their slab's thickness and in how fully they're ended."], "members": [{"member": "bare α-Al₂O₃(0001)", "note": "0.7 per nm²; C bonded to the surface's Al at 2.15 Å", "r²SCAN+rVV10": -0.75, "rev-vdW-DF2": -0.68, "RPBE-D3": -0.63, "HSE06-D3": -0.73, "ωB97M-V": -0.63}, {"member": "bare α-Al₂O₃(1-102)", "note": "0.8 per nm²; C bonded to the surface's Al at 2.17 Å", "r²SCAN+rVV10": -0.72, "rev-vdW-DF2": -0.65, "RPBE-D3": -0.6, "HSE06-D3": -0.69, "ωB97M-V": -0.62}, {"member": "bare amorphous Al₂O₃", "note": "0.9 per nm²; C bonded to the surface's Al at 2.14 Å; its class is unchecked against measurements. ", "rev-vdW-DF2": -0.6, "RPBE-D3": -0.55, "HSE06-D3": -0.6, "ωB97M-V": -0.48}]}]}